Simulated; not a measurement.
{"material": "amorphous Si₉₂Ta₈ oxide", "family": "silicate, aluminate and oxynitride glasses", "design": {"Al": 0, "Mg": 0, "Sr": 0, "La": 0, "Y": 0, "Sc": 0, "Ta": 8, "Ti": 0, "nitrogen": 0}, "nominal_atomic_percent": {"Si": 30.26, "Ta": 2.63, "O": 67.11}, "method": "One small cell of this glass, which a learned potential quenched from the melt. r²SCAN in the DFT code relaxed the atoms without spin, in a cell whose volume the potential had set, and HSE06 was run on the result. A gap lies between a cell's highest filled and lowest empty levels at Γ, so tail and defect states count. The formation energy is from the elements' crystals and O₂ and N₂ molecules, with no correction. The quench is many orders of magnitude faster than any real melt's, and the glass has no hydrogen or pores, so a deposited film may be denser or lighter. This composition may crystallise or unmix when it is really melted.", "check_against_measurements": "None of these values has been checked against measurements.", "atoms_in_the_cell": {"O": 53, "Si": 24, "Ta": 2}, "shows_crystalline_order": false, "formation_energy_ev_per_atom": -2.902, "r2scan_gap_ev": 4.197, "hse06_gap_ev": 5.415, "relaxation": {"converged": true, "steps": 5, "energy_change_ev": -0.094, "largest_force_left_ev_per_angstrom": 0.056}, "structure_from_the_learned_potential": {"cubic_cell_side_angstrom": 10.674, "positions_angstrom": {"O": [[9.369, 8.898, 8.914], [8.025, 7.491, 5.733], [2.373, 0.162, 6.952], [9.518, 2.283, 1.572], [8.872, 2.719, 9.407], [1.404, 8.404, 0.793], [5.836, 8.692, 5.208], [7.968, 0.474, 8.521], [3.443, 5.377, 5.449], [5.571, 6.482, 9.673], [7.603, 7.808, 3.224], [7.337, 3.328, 2.541], [0.97, 5.727, 1.137], [3.496, 5.417, 0.478], [8.964, 5.066, 5.765], [1.068, 8.662, 7.764], [5.964, 6.121, 4.741], [8.105, 2.266, 6.665], [4.943, 6.604, 7.134], [9.925, 9.247, 3.27], [9.634, 7.484, 1.359], [0.232, 6.965, 9.716], [8.533, 1.616, 4.153], [7.447, 6.067, 7.852], [9.761, 0.454, 10.362], [2.109, 3.303, 1.584], [3.863, 9.449, 0.947], [6.465, 8.542, 7.869], [9.771, 3.897, 3.567], [3.961, 2.107, 7.585], [9.837, 6.583, 3.756], [9.948, 6.814, 7.355], [6.351, 2.645, 8.53], [5.979, 1.73, 5.049], [0.822, 0.906, 3.408], [2.684, 5.414, 3.021], [6.055, 0.843, 2.589], [7.344, 1.558, 0.388], [4.575, 1.533, 0.394], [3.498, 0.048, 9.264], [0.866, 5.209, 5.034], [4.334, 4.287, 8.928], [0.567, 9.84, 5.422], [4.97, 10.441, 7.04], [4.546, 2.774, 2.867], [3.616, 0.746, 3.842], [2.248, 3.174, 4.37], [2.246, 0.431, 1.13], [1.906, 9.282, 3.136], [5.434, 4.108, 6.517], [5.771, 4.157, 0.452], [10.518, 0.281, 7.756], [7.437, 10.488, 6.0]], "Si": [[10.515, 7.834, 8.439], [2.337, 4.938, 1.507], [0.584, 9.999, 3.831], [4.962, 5.54, 5.915], [4.811, 5.126, 10.234], [8.576, 6.323, 6.707], [2.314, 4.811, 4.482], [0.378, 7.138, 0.625], [7.842, 2.097, 8.262], [9.222, 7.813, 2.909], [10.011, 5.174, 4.519], [5.023, 3.285, 7.859], [3.731, 0.518, 7.712], [0.97, 10.079, 6.959], [8.933, 1.794, 0.132], [6.21, 9.54, 6.565], [9.419, 10.509, 8.884], [8.786, 2.749, 2.982], [3.674, 0.246, 0.165], [6.112, 6.973, 8.198], [7.539, 1.349, 5.428], [5.097, 1.439, 3.723], [6.818, 7.525, 4.637], [2.334, 9.435, 1.587]], "Ta": [[6.009, 2.479, 1.366], [2.359, 1.953, 2.966]]}}, "structure_relaxed_by_dft": {"cubic_cell_side_angstrom": 10.674, "positions_angstrom": {"O": [[9.359, 8.912, 8.917], [8.011, 7.477, 5.742], [2.372, 0.166, 6.961], [9.53, 2.281, 1.575], [8.893, 2.714, 9.393], [1.404, 8.402, 0.797], [5.839, 8.686, 5.193], [7.956, 0.485, 8.53], [3.442, 5.368, 5.428], [5.56, 6.496, 9.662], [7.609, 7.821, 3.231], [7.338, 3.307, 2.527], [0.956, 5.734, 1.14], [3.469, 5.46, 0.441], [8.971, 5.06, 5.781], [1.054, 8.668, 7.78], [5.967, 6.107, 4.72], [8.104, 2.278, 6.668], [4.949, 6.597, 7.11], [9.952, 9.234, 3.296], [9.637, 7.5, 1.375], [0.213, 6.969, 9.723], [8.531, 1.612, 4.159], [7.435, 6.042, 7.85], [9.762, 0.461, 10.359], [2.134, 3.33, 1.593], [3.861, 9.411, 0.94], [6.473, 8.52, 7.85], [9.757, 3.896, 3.572], [3.969, 2.097, 7.594], [9.834, 6.577, 3.768], [9.939, 6.823, 7.363], [6.354, 2.656, 8.527], [5.984, 1.735, 5.055], [0.855, 0.887, 3.404], [2.67, 5.446, 3.001], [6.057, 0.86, 2.59], [7.359, 1.595, 0.386], [4.591, 1.492, 0.404], [3.5, 0.014, 9.273], [0.864, 5.211, 5.039], [4.339, 4.308, 8.901], [0.578, 9.831, 5.433], [4.963, 10.421, 7.036], [4.516, 2.778, 2.866], [3.626, 0.774, 3.886], [2.232, 3.192, 4.327], [2.27, 0.421, 1.146], [1.939, 9.267, 3.143], [5.419, 4.094, 6.497], [5.708, 4.158, 0.454], [10.504, 0.278, 7.757], [7.429, 10.492, 6.008]], "Si": [[10.498, 7.846, 8.45], [2.336, 4.959, 1.488], [0.623, 9.983, 3.838], [4.965, 5.533, 5.894], [4.792, 5.139, 10.219], [8.57, 6.318, 6.719], [2.308, 4.831, 4.45], [0.369, 7.149, 0.634], [7.842, 2.1, 8.268], [9.228, 7.81, 2.925], [10.006, 5.166, 4.53], [5.026, 3.287, 7.855], [3.734, 0.509, 7.734], [0.968, 10.084, 6.977], [8.946, 1.804, 0.13], [6.212, 9.525, 6.558], [9.404, 10.52, 8.885], [8.781, 2.745, 2.981], [3.691, 0.215, 0.182], [6.105, 6.956, 8.186], [7.54, 1.354, 5.439], [5.104, 1.46, 3.722], [6.82, 7.513, 4.636], [2.345, 9.428, 1.589]], "Ta": [[6.01, 2.476, 1.365], [2.393, 1.96, 2.95]]}}, "run_times": ["a learned potential's quench at 7 K/ps in LAMMPS, 4 melts to a run, 4 runs (398 to 402 atoms): 3,990 to 4,940 s each on 4 vCPUs (AMD EPYC).", "a learned potential's quench of 6 small cells in LAMMPS (79 atoms): 240 s on 4 vCPUs (AMD EPYC).", "r²SCAN relaxation, 6 runs (79 atoms): 26 to 91 s each on 16 vCPUs (AMD EPYC, Intel Xeon).", "r²SCAN single point, 6 runs (79 atoms): 6 to 10 s each on 16 vCPUs (AMD EPYC).", "HSE06 single point, 6 runs (79 atoms): 16 to 27 s each on 16 vCPUs (AMD EPYC, Intel Xeon)."]}